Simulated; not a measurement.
{"material": "I4₁/amd YSi₂(001) on Fm-3m LiI(100)", "family": "metals on semiconductors and insulators", "design": {"substrate": "LiI", "film": "YSi2", "fit": 1}, "method": "One abrupt interface between two stoichiometric slabs in vacuum, at 0 K, with the film strained to the substrate. Indices are on the axes of each space group's standard setting. Each crystal was relaxed beforehand in r²SCAN+rVV10 in VASP. The learned potential PET-MAD ranked its faces and endings, and with D3 chose the arrangement, and but for magnetic metals and some other magnets set the film's thinning and inner displacements and each slab's far face, which DFT holds as they are. r²SCAN+rVV10 in our DFT code (PAW, 480 eV, dipole correction) relaxed up to 6 Å on each side of the interface, and the same atoms of each slab alone, for up to three pairs of endings. The values are those of the pair with the highest work of separation less the cost of its two cuts, which is the potential's less what the bare slabs gain in DFT. Band edges are those of the unstrained bulk crystals in HSE06, plus any spin–orbit shift from r²SCAN in VASP, lined up by the atoms' potentials in each slab's middle, and followed to the interface along any field there.", "check_against_measurements": {"summary": "The barriers were compared with published measurements on 249 pairs, whatever face was measured and with a pair's two barriers related by its measured gap, and were 0.45 eV off for electrons and 0.53 for holes (root mean square), with the largest misses on wide gaps. Their differences between two substrates under one metal beat predicting none, though for electrons only narrowly without the gaps of over 5 eV, but those between two metals on one substrate didn't: they were 0.44 eV off against 0.38, though 70% of those measured at 0.2 eV or more had the right sign. The works were compared with those of 62 pairs, mostly from liquid drops on ceramics or glass and then raised by 28% (the median by which the solid metals' calculated surface energies exceed their liquids' measured surface tensions), and were 0.76 J/m² too high on average, most of all on nitrides, SiC and diamond, and their differences were worse than predicting none (1.04 against 0.54 J/m²). The dipole is unchecked. Where two metals' barriers were calculated to differ by 0.65 eV or more, the measured difference was typically a third of that, so a ranking of metals is the calculation's, and may not hold in real contacts. The 25 electron barriers that were calculated at 0.6 eV or less, with 1.5 eV or more for holes, were 0.5 eV too low on average. About a fifth of the library was added after this comparison: most of its magnets, ordered alloys and semimetals, every crystal of over 24 atoms, and those with Pr, Nd or a noble gas. Eleven electron barriers with those metals, seven of them Cr's, were then 0.77 eV off, or 0.43 without Cr on BN, which was 2.2 eV too low. Three more were stopped unfinished.", "properties": {"electron barrier": {"bar": "missed, with an error in a change of substrate of 0.63 eV, against a bar of 0.40 and 1.31 for predicting no change", "least_change_taken_as_resolved": "0.65 eV"}, "hole barrier": {"bar": "missed, with an error in a change of substrate of 0.80 eV, against a bar of 0.40 and 1.71 for predicting no change", "least_change_taken_as_resolved": "0.8 eV"}}, "failed": {"a barrier's change between two metals on one substrate": "an error of 0.44 eV, against a bar of 0.40 and 0.38 for predicting no change", "work of separation": "an error in a change of 1.04 J/m², against a bar of 0.45 and 0.54 for predicting no change"}}, "known_limit": "Against measurements of liquid metals on crystals with a gap, this method's works of separation did worse than predicting no change. They are those of ideal, clean faces, and can be many times the measured ones, above all on diamond, SiC and nitrides. Our DFT code often warns that a k-mesh, which is shifted off Γ, lacks the crystal's symmetry. For 107 bulk crystals with that warning, the HSE06 gaps were within 0.1 eV of VASP's. Its effect on the slabs is untested.", "warnings": ["Nothing tests how far the two crystals would react in time, or whether this interface could be grown. Other faces, endings or oxygen contents can give very different values."], "substrate": {"formula": "LiI", "space_group": "Fm-3m", "lattice_lengths_A": [5.97, 5.97, 5.97], "face": "(100)", "cells_in_the_ending": 1, "outer_planes_before_relaxing": "LiI, LiI at 3.0 Å", "on_the_relaxed_bare_face": "each element's outermost atom lies at a depth of 0.0 Å for I and 0.3 Å for Li", "hse06_gap_eV": 4.96, "r2scan_rvv10_gap_without_spin_orbit_coupling_eV": 4.96, "spin_orbit_coupling_included": true, "bare_ionisation_energy_eV": 6.12, "bare_electron_affinity_eV": 1.16}, "film": {"formula": "YSi2", "space_group": "I4_1/amd", "lattice_lengths_A": [3.953, 3.953, 14.593], "face": "(001)", "cells_in_the_ending": 1, "outer_planes_before_relaxing": "Si, Y at 1.2 Å, Si at 2.4 Å", "on_the_relaxed_bare_face": "each element's outermost atom lies at a depth of 0.0 Å for Si and 1.1 Å for Y", "note": "The lattice lengths are the unstrained crystal's, and the bare levels the strained film's.", "bare_work_function_eV": 4.52}, "fit": "9 cells of YSi₂(001) on 8 of LiI(100), with [100] along [001], in 142.6 Å² and 220 atoms; the film is strained by +0.7% and +0.7% in the plane and −0.9% along its normal", "values": {"electron_barrier_eV": 2.89, "hole_barrier_eV": 2.07, "work_of_separation_J_per_m2": 0.24, "shortest_distance_across_A": 3.41, "interface_dipole_eV": 0.47}, "standard_errors": {}, "definitions": {"electron_barrier_eV": "The substrate's conduction edge less the Fermi level.", "hole_barrier_eV": "The Fermi level less the substrate's valence edge.", "work_of_separation_J_per_m2": "The energy to part the interface into two relaxed slabs, with the film still strained.", "shortest_distance_across_A": "The shortest distance between an atom of the substrate and one of the film.", "interface_dipole_eV": "How far joining raises the film's levels against the substrate's, from where a common vacuum level puts them."}, "search": ["the learned potential PET-MAD, with D3's dispersion, relaxed 32 placings, and has a work of separation of 0.27 J/m² for this one", "LiI ends, before relaxing and in one cell of its face, in LiI, LiI at 3.0 Å", "YSi₂ ends, before relaxing and in one cell of its face, in Si, Y at 1.2 Å, Si at 2.4 Å"], "other_endings": [], "bonding": "shortest distance across 3.41 Å (Si–I, the film's atom first); contacts within 1.17 times their covalent radii and 0.7 Å of both atoms' shortest: none", "structure": {"cell_A": [[8.443, 8.443, 0.0], [-8.443, 8.443, 0.0], [0.0, 0.0, 48.0]], "symbols": "Li I Li I Li I Li I Li I Li I Li I Li I Li I Li I Li I Li I Li I Li I Li I Li I Li I Li I Li I Li I Li I Li I Li I Li I Li I Li I Li I Li I Li I Li I Li I Li I Li I Li I Li I Li I Li I Li I Li I Li I Li I Li I Li I Li I Li I Li I Li I Li I Li I Li I Li I Li I Li I Li I Li I Li I Si Y Si Si Y Si Si Y Si Si Y Si Si Y Si Si Y Si Si Y Si Si Y Si Si Y Si Si Y Si Si Y Si Si Y Si Si Y Si Si Y Si Si Y Si Si Y Si Si Y Si Si Y Si Si Y Si Si Y Si Si Y Si Si Y Si Si Y Si Si Y Si Si Y Si Si Y Si Si Y Si Si Y Si Si Y Si Si Y Si Si Y Si Si Y Si Si Y Si Si Y Si Si Y Si Si Y Si", "substrate_atoms": 112, "positions_from_the_learned_potential_A": [[-4.22, 4.22, 7.28], [-2.11, 6.33, 7.01], [-2.1, 6.34, 9.94], [-4.22, 4.22, 10.07], [4.22, 12.66, 12.99], [-2.11, 6.33, 12.99], [-2.11, 6.33, 15.97], [4.22, 12.66, 15.97], [4.22, 12.66, 18.96], [-2.11, 6.33, 18.96], [-2.11, 6.34, 21.9], [-4.21, 4.24, 21.89], [4.21, 12.67, 24.71], [-2.11, 6.33, 24.88], [-4.22, 8.44, 7.28], [-2.11, 10.55, 7.01], [-2.1, 10.56, 9.94], [-4.22, 8.44, 10.07], [-4.22, 8.44, 12.99], [-2.11, 10.55, 12.99], [-2.11, 10.55, 15.97], [-4.22, 8.44, 15.97], [-4.22, 8.44, 18.96], [-2.11, 10.55, 18.96], [-2.1, 10.56, 21.91], [-4.25, 8.48, 21.94], [-4.2, 8.43, 24.72], [-2.09, 10.56, 24.92], [-8.44, 8.44, 7.28], [-6.33, 10.55, 7.01], [-6.32, 10.56, 9.94], [-8.44, 8.44, 10.07], [-0.0, 16.89, 12.99], [2.11, 2.11, 12.99], [2.11, 2.11, 15.97], [0.0, 0.0, 15.97], [-0.0, 16.89, 18.96], [2.11, 2.11, 18.96], [2.11, 2.12, 21.74], [0.03, 0.03, 21.94], [8.4, 8.43, 24.72], [2.11, 2.12, 25.31], [0.01, 4.22, 7.28], [2.12, 6.33, 7.01], [2.12, 6.34, 9.94], [0.0, 4.22, 10.07], [0.0, 4.22, 12.99], [2.11, 6.33, 12.99], [2.11, 6.33, 15.97], [-0.0, 4.22, 15.97], [-0.0, 4.22, 18.96], [2.11, 6.33, 18.96], [2.11, 6.36, 21.9], [0.03, 4.19, 21.94], [-0.04, 4.26, 24.72], [2.11, 6.36, 24.92], [0.01, 8.44, 7.28], [2.12, 10.55, 7.01], [2.12, 10.56, 9.94], [0.0, 8.44, 10.07], [-0.0, 8.44, 12.99], [2.11, 10.55, 12.99], [2.11, 10.55, 15.97], [-0.0, 8.44, 15.97], [-0.0, 8.44, 18.96], [2.11, 10.55, 18.96], [2.11, 10.56, 21.86], [-0.01, 8.43, 21.89], [-0.01, 8.45, 24.72], [2.11, 10.56, 24.77], [0.01, 12.67, 7.28], [-6.33, 6.33, 7.01], [-6.32, 6.34, 9.94], [0.0, 12.66, 10.07], [-0.0, 12.66, 12.99], [2.11, 14.78, 12.99], [2.11, 14.78, 15.97], [-0.0, 12.66, 15.97], [-0.0, 12.66, 18.96], [2.11, 14.78, 18.96], [2.11, 14.77, 21.9], [-0.01, 12.68, 21.9], [-0.0, 12.67, 24.72], [2.11, 14.76, 24.92], [-4.22, 12.67, 7.28], [-2.11, 14.77, 7.01], [-2.1, 14.78, 9.94], [-4.22, 12.66, 10.07], [4.22, 4.22, 12.99], [6.33, 6.33, 12.99], [6.33, 6.33, 15.97], [4.22, 4.22, 15.97], [4.22, 4.22, 18.96], [6.33, 6.33, 18.96], [6.33, 6.34, 21.91], [4.19, 4.19, 21.94], [4.23, 4.26, 24.73], [6.33, 6.34, 24.88], [4.23, 8.44, 7.28], [-2.11, 2.11, 7.01], [-2.1, 2.12, 9.94], [4.22, 8.44, 10.07], [4.22, 8.44, 12.99], [6.33, 10.55, 12.99], [6.33, 10.55, 15.97], [4.22, 8.44, 15.97], [4.22, 8.44, 18.96], [6.33, 10.55, 18.96], [6.31, 10.56, 21.9], [4.23, 8.43, 21.89], [4.21, 8.45, 24.72], [6.31, 10.56, 24.92], [-2.1, 3.53, 40.99], [-2.1, 6.35, 39.91], [-2.11, 3.54, 38.71], [-0.69, 4.94, 37.47], [-3.51, 4.95, 36.28], [-0.69, 4.95, 35.17], [-2.11, 6.35, 33.94], [-2.1, 3.53, 32.82], [-2.1, 6.35, 31.64], [-3.52, 4.94, 30.42], [-0.68, 4.92, 29.22], [2.12, 5.02, 28.1], [0.71, 6.35, 40.99], [0.71, 9.17, 39.91], [0.71, 6.36, 38.71], [2.12, 7.76, 37.47], [-0.69, 7.76, 36.28], [2.12, 7.76, 35.17], [0.71, 9.16, 33.94], [0.71, 6.34, 32.82], [0.71, 9.17, 31.65], [-0.7, 7.76, 30.42], [2.11, 7.77, 29.21], [4.93, 7.75, 28.13], [3.53, 9.16, 40.99], [3.53, 11.98, 39.91], [3.52, 9.17, 38.71], [4.94, 10.57, 37.47], [2.12, 10.57, 36.28], [4.94, 10.57, 35.17], [3.52, 11.97, 33.94], [3.53, 9.16, 32.83], [3.52, 11.98, 31.65], [2.11, 10.57, 30.43], [4.92, 10.57, 29.21], [-0.78, 2.12, 28.1], [0.71, 0.72, 40.99], [0.71, 3.54, 39.91], [0.71, 0.73, 38.71], [2.12, 2.13, 37.47], [-0.69, 2.13, 36.28], [2.12, 2.13, 35.17], [0.71, 3.53, 33.94], [0.71, 0.72, 32.84], [0.74, 3.51, 31.65], [-0.64, 2.11, 30.4], [2.12, 2.12, 28.62], [-3.43, 10.57, 28.1], [3.53, 3.53, 40.99], [3.53, 6.35, 39.91], [3.52, 3.54, 38.71], [4.94, 4.94, 37.47], [2.12, 4.95, 36.28], [4.94, 4.95, 35.17], [3.52, 6.35, 33.94], [3.52, 3.53, 32.84], [3.51, 6.34, 31.64], [2.14, 4.88, 30.4], [4.93, 4.94, 29.2], [-0.7, 13.38, 28.13], [6.34, 6.35, 40.99], [6.34, 9.17, 39.91], [6.34, 6.36, 38.71], [7.75, 7.76, 37.47], [4.93, 7.76, 36.28], [7.75, 7.76, 35.17], [6.34, 9.16, 33.94], [6.34, 6.35, 32.81], [6.35, 9.18, 31.64], [4.92, 7.76, 30.42], [7.75, 7.76, 29.2], [-6.33, 7.67, 28.1], [-4.92, 6.35, 40.99], [-4.92, 9.17, 39.91], [-4.92, 6.36, 38.71], [-3.51, 7.76, 37.47], [-6.32, 7.76, 36.28], [-3.51, 7.76, 35.17], [-4.92, 9.16, 33.94], [-4.92, 6.35, 32.82], [-4.95, 9.19, 31.65], [-6.36, 7.82, 30.4], [-3.53, 7.77, 29.22], [-0.72, 7.73, 28.13], [-2.1, 9.16, 40.99], [-2.1, 11.98, 39.91], [-2.11, 9.17, 38.71], [-0.69, 10.57, 37.47], [-3.51, 10.57, 36.28], [-0.69, 10.57, 35.17], [-2.11, 11.97, 33.94], [-2.11, 9.16, 32.82], [-2.12, 11.96, 31.64], [-3.58, 10.6, 30.4], [-0.68, 10.57, 29.21], [2.11, 10.56, 28.12], [0.71, 11.98, 40.99], [0.71, 14.79, 39.91], [0.71, 11.98, 38.71], [2.12, 13.39, 37.47], [-0.69, 13.39, 36.28], [2.12, 13.39, 35.17], [0.71, 14.79, 33.94], [0.71, 11.98, 32.84], [0.73, 14.8, 31.64], [-0.7, 13.38, 30.42], [2.12, 13.37, 29.2], [-3.49, 4.96, 28.13]], "relaxed_positions_A": [[-4.22, 4.22, 7.28], [-2.11, 6.33, 7.01], [-2.1, 6.34, 9.94], [-4.22, 4.22, 10.07], [4.22, 12.66, 12.99], [-2.11, 6.33, 12.99], [-2.11, 6.33, 15.97], [4.22, 12.66, 15.97], [4.22, 12.66, 18.96], [-2.11, 6.33, 18.96], [-2.11, 6.34, 21.96], [-4.21, 4.23, 21.89], [4.22, 12.67, 24.78], [-2.12, 6.34, 24.88], [-4.22, 8.44, 7.28], [-2.11, 10.55, 7.01], [-2.1, 10.56, 9.94], [-4.22, 8.44, 10.07], [-4.22, 8.44, 12.99], [-2.11, 10.55, 12.99], [-2.11, 10.55, 15.97], [-4.22, 8.44, 15.97], [-4.22, 8.44, 18.96], [-2.11, 10.55, 18.96], [-2.09, 10.56, 21.96], [-4.25, 8.47, 21.93], [-4.23, 8.45, 24.76], [-2.07, 10.56, 24.89], [-8.44, 8.44, 7.28], [-6.33, 10.55, 7.01], [-6.32, 10.56, 9.94], [-8.44, 8.44, 10.07], [0.0, 16.89, 12.99], [2.11, 2.11, 12.99], [2.11, 2.11, 15.97], [0.0, 0.0, 15.97], [0.0, 16.89, 18.96], [2.11, 2.11, 18.96], [2.11, 2.12, 21.9], [0.02, 0.03, 21.94], [8.45, 8.46, 24.77], [2.11, 2.12, 25.2], [0.01, 4.22, 7.28], [2.12, 6.33, 7.01], [2.12, 6.34, 9.94], [0.0, 4.22, 10.07], [0.0, 4.22, 12.99], [2.11, 6.33, 12.99], [2.11, 6.33, 15.97], [0.0, 4.22, 15.97], [0.0, 4.22, 18.96], [2.11, 6.33, 18.96], [2.11, 6.36, 21.96], [0.02, 4.2, 21.93], [-0.0, 4.22, 24.76], [2.1, 6.38, 24.89], [0.01, 8.44, 7.28], [2.12, 10.55, 7.01], [2.12, 10.56, 9.94], [0.0, 8.44, 10.07], [0.0, 8.44, 12.99], [2.11, 10.55, 12.99], [2.11, 10.55, 15.97], [0.0, 8.44, 15.97], [0.0, 8.44, 18.96], [2.11, 10.55, 18.96], [2.11, 10.55, 21.9], [-0.02, 8.43, 21.89], [-0.01, 8.44, 24.78], [2.1, 10.55, 24.78], [0.01, 12.67, 7.28], [-6.33, 6.33, 7.01], [-6.32, 6.34, 9.94], [0.0, 12.66, 10.07], [0.0, 12.66, 12.99], [2.11, 14.78, 12.99], [2.11, 14.78, 15.97], [0.0, 12.66, 15.97], [0.0, 12.66, 18.96], [2.11, 14.78, 18.96], [2.11, 14.76, 21.96], [-0.01, 12.68, 21.89], [-0.0, 12.67, 24.78], [2.11, 14.74, 24.9], [-4.22, 12.67, 7.28], [-2.11, 14.77, 7.01], [-2.1, 14.78, 9.94], [-4.22, 12.66, 10.07], [4.22, 4.22, 12.99], [6.33, 6.33, 12.99], [6.33, 6.33, 15.97], [4.22, 4.22, 15.97], [4.22, 4.22, 18.96], [6.33, 6.33, 18.96], [6.33, 6.34, 21.96], [4.2, 4.2, 21.93], [4.21, 4.22, 24.77], [6.33, 6.34, 24.88], [4.23, 8.44, 7.28], [-2.11, 2.11, 7.01], [-2.1, 2.12, 9.94], [4.22, 8.44, 10.07], [4.22, 8.44, 12.99], [6.33, 10.55, 12.99], [6.33, 10.55, 15.97], [4.22, 8.44, 15.97], [4.22, 8.44, 18.96], [6.33, 10.55, 18.96], [6.31, 10.55, 21.96], [4.23, 8.43, 21.89], [4.22, 8.44, 24.78], [6.29, 10.56, 24.89], [-2.1, 3.53, 40.98], [-2.1, 6.35, 39.89], [-2.11, 3.54, 38.69], [-0.69, 4.94, 37.46], [-3.51, 4.95, 36.27], [-0.69, 4.95, 35.16], [-2.11, 6.35, 33.93], [-2.1, 3.53, 32.84], [-2.1, 6.35, 31.64], [-3.52, 4.94, 30.44], [-0.69, 4.94, 29.3], [2.11, 4.98, 28.17], [0.71, 6.35, 40.98], [0.71, 9.17, 39.89], [0.71, 6.36, 38.69], [2.12, 7.76, 37.46], [-0.7, 7.76, 36.27], [2.12, 7.76, 35.16], [0.71, 9.16, 33.93], [0.71, 6.35, 32.84], [0.71, 9.16, 31.65], [-0.69, 7.76, 30.44], [2.12, 7.76, 29.27], [4.94, 7.74, 28.17], [3.52, 9.16, 40.98], [3.53, 11.98, 39.89], [3.52, 9.17, 38.69], [4.93, 10.57, 37.46], [2.12, 10.57, 36.27], [4.93, 10.57, 35.16], [3.52, 11.97, 33.93], [3.52, 9.16, 32.84], [3.53, 11.98, 31.65], [2.12, 10.57, 30.47], [4.92, 10.57, 29.27], [-0.74, 2.13, 28.17], [0.71, 0.72, 40.98], [0.71, 3.54, 39.89], [0.71, 0.73, 38.69], [2.12, 2.13, 37.46], [-0.7, 2.13, 36.27], [2.12, 2.13, 35.16], [0.71, 3.53, 33.93], [0.71, 0.72, 32.85], [0.73, 3.51, 31.65], [-0.68, 2.12, 30.45], [2.12, 2.13, 29.05], [-3.47, 10.56, 28.17], [3.52, 3.53, 40.98], [3.53, 6.35, 39.89], [3.52, 3.54, 38.69], [4.93, 4.94, 37.46], [2.12, 4.95, 36.27], [4.93, 4.95, 35.16], [3.52, 6.35, 33.93], [3.52, 3.54, 32.85], [3.52, 6.35, 31.64], [2.13, 4.92, 30.45], [4.93, 4.94, 29.29], [-0.71, 13.4, 28.17], [6.34, 6.35, 40.98], [6.34, 9.17, 39.89], [6.34, 6.36, 38.69], [7.75, 7.76, 37.46], [4.93, 7.76, 36.27], [7.75, 7.76, 35.16], [6.33, 9.16, 33.93], [6.34, 6.35, 32.82], [6.33, 9.17, 31.64], [4.92, 7.76, 30.44], [7.75, 7.76, 29.29], [-6.32, 7.71, 28.18], [-4.92, 6.35, 40.98], [-4.92, 9.17, 39.89], [-4.92, 6.36, 38.69], [-3.51, 7.76, 37.46], [-6.32, 7.76, 36.27], [-3.51, 7.76, 35.16], [-4.92, 9.16, 33.93], [-4.92, 6.35, 32.84], [-4.94, 9.18, 31.65], [-6.34, 7.78, 30.45], [-3.52, 7.76, 29.3], [-0.71, 7.75, 28.17], [-2.1, 9.16, 40.98], [-2.1, 11.98, 39.89], [-2.11, 9.17, 38.69], [-0.69, 10.57, 37.46], [-3.51, 10.57, 36.27], [-0.69, 10.57, 35.16], [-2.11, 11.97, 33.93], [-2.11, 9.16, 32.84], [-2.1, 11.97, 31.64], [-3.53, 10.58, 30.45], [-0.69, 10.57, 29.27], [2.12, 10.57, 28.19], [0.71, 11.98, 40.98], [0.71, 14.79, 39.89], [0.71, 11.98, 38.69], [2.12, 13.39, 37.46], [-0.7, 13.39, 36.27], [2.12, 13.39, 35.16], [0.71, 14.79, 33.93], [0.71, 11.98, 32.84], [0.72, 14.79, 31.64], [-0.69, 13.38, 30.44], [2.12, 13.38, 29.27], [-3.5, 4.96, 28.17]], "largest_force_eV_per_A": 0.051}, "run_times": ["structure search with the learned potential PET-MAD and D3 (220 atoms): 251 s on 16 vCPUs (AMD EPYC).", "r²SCAN+rVV10 potentials and edges of a bulk crystal in our DFT code (2 atoms): 4 s on 16 vCPUs (AMD EPYC).", "HSE06 band edges of a bulk crystal in our DFT code (2 atoms): 6 s on 16 vCPUs (AMD EPYC).", "r²SCAN+rVV10 relaxation of a slab in our DFT code, 3 runs (108 to 220 atoms): 67 to 579 s each on 16 vCPUs (AMD EPYC, Intel Xeon).", "r²SCAN+rVV10 single point of a slab in our DFT code (220 atoms): 263 s on 60 vCPUs (Intel Xeon).", "r²SCAN+rVV10 single point of a slab in our DFT code, 2 runs (108 to 112 atoms): 115 to 599 s each on 16 vCPUs (Intel Xeon)."]}